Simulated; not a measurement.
{"property": "local vibrational modes of a defect", "host": "4H-SiC", "formula": "SiC", "defect": "an interstitial Si", "symbol": "Si_i", "charge": "+2", "space_group_of_the_host": "P6_3mc", "series": ["Local modes of an interstitial atom in 4H-SiC", "Local modes of Si_i in 4H-SiC, by charge", "Local modes of Si_i(+2) across hosts"], "method": "Every value is calculated by DFT, and not measured, in the plane-wave PAW program VASP 6.6.1, and is in the meta-GGA r²SCAN unless it's under another method's name. The cell has 96 sites, on the lattice of r²SCAN in our DFT code, with one mean-value k-point, a cutoff of 500 eV and the PAW files C_GW_new and Si. Its charge has a uniform background, and its forces no correction for that. Each run began with a rough one in PBEsol, from neutral atoms, whose mismatch in charge can set off a BRMIX warning there. The form and spin that it starts from were the lowest at this charge in HSE06, in a search of many sites, shapes and spins in our DFT code, in which this charge is stable for some Fermi levels. That leaves out states whose carrier spreads into the host's bands. Such a search misses a lower form in about 4% of cases. r²SCAN relaxed that start, and moved the light atom (Si#1) by ±0.02 Å along three axes. The other force constants began as the perfect supercell's in r²SCAN, with guessed springs for new bonds. Those that a local mode needs were then calculated, by further moves along it, until at least 95% of it lay along calculated moves. That analysis is by our own code. To compare methods, the screened hybrid HSE06 and the GGAs PBEsol and RPBE were each set to relax the defect in that cell, and to move one light atom there along its stiffest axis. All keep that one lattice. Each method's own would change its values. There is no dispersion term, spin–orbit coupling, temperature or zero-point expansion of the lattice.", "lab_check": "For modes of heavier atoms, r²SCAN passed a check against 45 measured lines in semiconductors, with none in an oxide. It found no mode for one. Its harmonic values of the rest were 2.0% off on average and 9% at worst, and its changes between defects in one host were 8% off, with the right sign in 269 of the 270 that were over 3%. HSE06 was about 2% off, and PBEsol and RPBE 3 to 4% too low. Over both H and heavier atoms, 45 isotope shifts were 4.6% off. Most of the measured lines were read in abstracts, reviews and tables, and no mode in a gap of the host's bands was among them.", "known_error": "In 95 defects in oxides, nitrides and other crystals with wide gaps, a cell of about twice this size changed local modes by 0.5% on average and 2.6% at most, but for one that relaxed otherwise. A 2×2×2 k-mesh changed those of about 120 defects by 0.2% on average and 3% at most. Harder PAW files at 950 eV changed 115 defects' modes by 0.5% on average and 7% at most. Moving every atom changed three defects' by at most 0.2%. A mode near a band's edge can count as local in one cell and not in another, and one can be missed if it's weakly localised, above all in a gap, or if it lies mostly on a displaced neighbour. Under 1,000 cm⁻¹ HSE06's values, which come from its forces, are now and then rough. ", "definitions": "A local mode here lies outside the perfect crystal's phonon bands (over 1% above their top, or in a gap and 2.5% clear of them), and has at least 30% of its kinetic energy on the light atoms and their neighbours. The defect's other atoms may have modes of their own, which are given apart, and only where they were calculated and lie over 2% above the bands. The point group is that of the atoms within about 3 Å of the defect, to 0.05 Å. Modes that it makes degenerate are given as one, at their mean, since the cell's shape and its k-points can split them, and can lower the point group too. Wavenumbers are harmonic unless they're called anharmonic, and are for each element's commonest isotope. Whether a mode shows in infrared absorption or Raman scattering isn't calculated. A light atom's force constants and own wavenumbers are with every other atom held, along its three principal axes, and aren't lines of a spectrum. Its quartiles are those of the wavenumbers among which its kinetic energy along that axis is shared once all atoms move. Inside the host's bands these are rough, since they rest mostly on the perfect crystal's force constants, and are no sharp lines. A small v is a vacancy.", "structure_in_r²SCAN": {"shape": "One Si lies between the sites, with 3 C at 1.86 Å and 6 Si at 2.30 to 2.36 Å.", "point_group": "C3v", "atoms_Å": {"Si#1": "0.000 0.000 0.000", "C#2": "1.523 0.876 0.597", "C#3": "0.003 -1.758 0.596", "C#4": "-1.524 0.877 0.595", "Si#5": "1.554 0.894 -1.449", "Si#6": "0.001 -1.792 -1.450", "Si#7": "-1.557 0.897 -1.448", "Si#8": "0.000 1.949 1.326", "Si#9": "-1.690 -0.973 1.327", "Si#10": "1.690 -0.974 1.328"}, "largest_force_left_eV/Å": 0.003}, "electrons_in_r²SCAN": {"net_spin_μB": 0, "least_gap_within_one_spin_at_the_k_point_eV": 1.53, "energies_of_other_net_spins_above_it_unrelaxed_eV": {"2 μB": 1.52}}, "top_of_the_host's_phonon_bands_in_r²SCAN": "956 cm⁻¹, from the force constants of a perfect cell of 160 sites. Those lack the long-range field of the longest longitudinal optical waves, which may lie higher, or in a gap. Without that field a gap among the optical bands can also close, and a mode in it then isn't listed.", "local_modes": "In r²SCAN none was found about Si#1, whose motion is shared among the host's own modes, or only weakly localised.", "light_atoms_in_r²SCAN": [{"atom": "Si#1", "neighbours_Å": {"C#2": 1.855, "C#3": 1.856, "C#4": 1.857, "Si#6": 2.305, "Si#5": 2.305, "Si#7": 2.308, "Si#8": 2.357, "Si#9": 2.359, "Si#10": 2.36}, "principal_axes": [{"axis": "-0.84 0.54 0.02", "force_constant_eV/Å²": 29.4, "own_wavenumber_cm⁻¹": 534, "quartiles_cm⁻¹": [290, 440, 580]}, {"axis": "-0.54 -0.84 -0.01", "force_constant_eV/Å²": 29.3, "own_wavenumber_cm⁻¹": 534, "quartiles_cm⁻¹": [290, 440, 580]}, {"axis": "0.01 -0.01 1.00", "force_constant_eV/Å²": 23.5, "own_wavenumber_cm⁻¹": 478, "quartiles_cm⁻¹": [290, 440, 570]}]}], "own_wavenumber_of_Si#1_along_its_stiffest_axis": {"by_method_cm⁻¹": {"r²SCAN": 534, "HSE06": 536, "PBEsol": 523, "RPBE": 525}, "methods'_range_as_%_of_their_mean": 2.5}, "bonds_by_method_Å": {"mean from Si#1 to C#2, C#3 and C#4": {"r²SCAN": 1.856, "HSE06": 1.855, "PBEsol": 1.865, "RPBE": 1.867}}, "host_crystal": {"primitive_cell_Å": ["3.0779 0.0000 0.0000", "-1.5390 2.6655 0.0000", "0.0000 0.0000 10.0772"], "supercell_matrices": {"96 sites": [[4, 2, 0], [-2, 2, 0], [1, 2, 1]]}}, "run_times": ["r²SCAN relaxation, force constants and local modes, in VASP, in the small cell (97 atoms): 1,198 s on 16 vCPUs (AMD EPYC).", "HSE06 relaxation and displacements, in VASP, in the small cell (97 atoms): 816 s on 32 vCPUs (AMD EPYC).", "PBEsol relaxation and displacements, in VASP, in the small cell (97 atoms): 272 s on 16 vCPUs (AMD EPYC).", "RPBE relaxation and displacements, in VASP, in the small cell (97 atoms): 158 s on 16 vCPUs (AMD EPYC).", "r²SCAN single point at another spin, in VASP, in the small cell (97 atoms): 166 s on 16 vCPUs (AMD EPYC)."]}